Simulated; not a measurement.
{"film": "amorphous In₂O₃", "defect": "two H in an oxygen vacancy", "series": "Pairs of H in oxygen vacancies in amorphous In₂O₃, from site to site", "method": "Plane-wave PAW DFT in our DFT code, at the one k-point (¼, ¼, ¼) and at the film's own fixed lattice. r²SCAN found the structures, with the middle of a smooth cutoff at 330 eV in the searches and then at 540 eV. HSE06, DD-PBE0 and HISS are single points at those structures, at 510 eV. DD-PBE0 has 1/ε∞ = 0.243 of exact exchange, by the film's calculated ε∞, and HISS is a double range-separated hybrid. An even number of electrons was relaxed without spin, and then tested for a lower magnetic state in r²SCAN, but in the hybrids only at saddles with a narrow gap. \"HSE06, relaxed\" is no single point, but has each structure converged again in HSE06. At each charge DFT relaxed starting structures about the site, and for a full shell that stayed there a learned potential proposed more. The lowest form at the site was taken, which needn't be the lowest in the cell. Where hops were searched, it then settled, step by step, into any lower minimum that it reaches with its electrons kept, either over less than 0.2 eV or, if that minimum is no hop away, by a way no higher than its lowest hop. Values are for the settled form unless they say otherwise. At charge 0 only forms with both H on metals were searched, and others may lie lower. At +2, which was searched less widely, the pair is H₂, or one H on metal with a hydroxyl near it. A hop moves an O or H by over 1.5 Å to another site, or changes what an H is bonded to. It keeps any trapped electrons at every minimum and saddle on its way, and in r²SCAN has a barrier back of at least 0.15 eV. Its barrier is r²SCAN's highest saddle over the start, with no zero-point energy or correction for images. Where it has several, those within 0.1 eV of that one were tested too, and some lower ones, as where its prefactor is large. Its rate adds the waiting time over any of them that lengthens the wait by a quarter or more in some method. An untested one may still be the slowest. A rate is along that one way, and counts no time in any minimum but the start. A hop's end may fall further. A single hop may be undone, so these aren't the activation energies of diffusion. Climbing-image nudged elastic bands (NEBs) ran towards the likeliest neighbouring minima. A saddle was sought at each hump, and any that converged was relaxed down both sides, until saddles, or NEBs with no hump, joined the two ends, or a few rounds had run. The lowest hops found are given, with each sort of end in turn. Rates are from harmonic transition-state theory with quantum modes and no thermal expansion, times Skodje and Truhlar's tunnelling factor for a parabolic barrier. A prefactor is one saddle's rate divided by exp(−barrier/kT), so it includes the zero-point energy, which the barrier leaves out. Every method's rate has r²SCAN's prefactor, in which any other mode within 15 cm⁻¹ of zero counts as 15. The modes are the whole cell's, at the lower cutoff. Structures and charges are r²SCAN's. In, Ga and Zn count as bonded to O within 2.65, 2.35 and 2.5 Å, and to H within 2.45, 2.2 and 2.25. A bond to O is broken or made if it passes that by 0.15 Å on both sides. Coordinates are in Å from the O, the vacant site, the H or the middle of two H.", "film's_making": "The film is modelled by 7 cubic, periodic and stoichiometric cells of 180 atoms, with no surface and no hydrogen of their own. A learned potential cooled each from a melt, at 30 K/ps from 1,900 to 700 K, at no pressure. Most compositions were cooled more slowly, but those like this one then tend to crystallise. 5 more of this film's cells were dropped for beginning to crystallise. r²SCAN relaxed the cells to zero pressure, though a cube keeps a shear stress of about 1 GPa, and aged them: it put a vacancy (neutral, and +2) or a proton at each O, or a hydride beside each metal atom, relaxed, undid that and relaxed again, and kept any form that was over 0.04 eV lower with no O–O or metal–metal bond. A wider search can still find lower ones. A sputtered or ALD film isn't made so, and its structure may differ.", "known_errors": "At 34 sites r²SCAN's search was repeated with twice the effort and another seed. Of their 50 lowest barriers, 37 stayed within 0.05 eV. The rest moved by a median of 24%, and three several-fold, mostly as the defect began in another form. At the full cutoff and with opposite finite differences, 12 hops' r²SCAN prefactors moved by 0.08 of a decade (root mean square; 20%), but the harmonic approximation itself wasn't tested. Converged again in cells eight times as large, in r²SCAN at the lower cutoff, 61 barriers moved by 0.10 eV (root mean square; 12% of their mean), and most where the defect rearranges the film widely. Nine more had saddles whose filled level lay over r²SCAN's conduction edge or within 0.3 eV of it, and at least four of those ionised. Even with their electrons kept at the defect, the nine fell by 25% on average (17% in HSE06 at those structures), and two by over 75%. At the same structures, 31 r²SCAN barriers differed in VASP by 0.05 eV (root mean square; 6%). Against the RPA at the same structures, 36 barriers of defects with H were on average 12% lower in r²SCAN, and 7 to 8% in HSE06 and DD-PBE0, while HISS's scattered by 12%. For 24 of bare vacancies, the root mean square difference was 5% in HSE06 and DD-PBE0, 10% in r²SCAN and 14% in HISS.", "lab_check": "We found no measured barrier or rate that is known to be this defect's, so these values are unchecked. Models of films' anneals and transistors' drift that were built on like calculations have missed their tests against measurements.", "cell": {"atoms": "In72 O108", "side_Å": 13.46, "film's_density_g/cm³": 6.77}, "site": "cell 1, site 115 (In4), an O that was chosen at random, apart from its cell's others, but its defect then led to a lower form of the cell, in which it needn't be a typical one", "charges": [{"charge": "0", "start": {"vacant_O_site_in_the_perfect_film": {"its_metals_(and_how_many_O_each_has)": "In at 2.15 Å (5 O), In at 2.16 Å (6 O), In at 2.29 Å (5 O), In at 2.62 Å (6 O)", "Bader_charge_e": -1.28, "electron's_potential_energy_over_the_mean_at_O_eV": -0.27}, "hydrogen_is": "two H on metals", "hydrogen": [{"nearest_O_Å": 2.69, "its_metals": "In at 1.89 Å (4 O), In at 1.92 Å (4 O)", "other_H_Å": 2.479, "Bader_charge_e": -0.47}, {"nearest_O_Å": 2.663, "its_metals": "In at 1.74 Å (4 O)", "other_H_Å": 2.479, "Bader_charge_e": -0.39}]}, "search": "31 relaxations at neighbouring places, 12 NEBs and 12 saddles", "ionising": "It can give electrons to the conduction band, as it becomes one H on metal and a hydroxyl. In r²SCAN the lowest such way found has its top 1.47 eV over the start. That is only an upper bound, and has no rate, since the band lies well over its true edge at this k-point.", "hops": [{"hop": "from two H on metals to one H on metal and a hydroxyl", "saddles_on_the_way": 1, "H_moves_Å": [0.65, 1.16], "film's_change": {"furthest_move": "O by 0.94 Å", "move_over_0.5_Å": "2 O and 1 In", "bonds_broken": "3 In–O", "bonds_made": "2 In–O"}, "saddle": {"its_unstable_mode_moves_most": "H", "hydrogen": [{"nearest_O_Å": 2.689, "its_metals": "In at 1.85 Å (4 O), In at 2.14 Å (5 O)", "other_H_Å": 2.665, "Bader_charge_e": -0.49}, {"nearest_O_Å": 1.406, "next_O_Å": 2.74, "between_those_O_Å": 2.89, "nearest_O's_metals": "In at 2.18 Å (5 O), In at 2.24 Å (5 O), In at 2.26 Å (4 O)", "its_metals": "In at 1.98 Å (4 O), In at 2.39 Å (5 O)", "other_H_Å": 2.665, "Bader_charge_e": 0.04}], "atoms_within_3.5_Å_of_the_moving_H_xyz": "H 0.00 0.00 0.00; O 1.18 -0.62 -0.44; In -1.45 1.35 0.12; In 1.23 1.17 -1.68; H -0.56 -0.45 -2.57; In 0.07 -2.02 -1.82; O -0.89 -2.59 -0.04; O 1.10 -0.87 2.46; In 2.59 0.07 1.15; O 0.00 2.81 -1.00; O 2.35 1.85 0.06; O -2.55 0.09 1.75; In 0.53 -2.89 1.47; In -0.87 -0.21 3.18; In -2.64 -1.94 1.07", "imaginary_wavenumber_cm⁻¹": 1234}, "end": {"hydrogen_is": "one H on metal and a hydroxyl", "hydrogen": [{"nearest_O_Å": 2.645, "its_metals": "In at 1.83 Å (4 O), In at 2.22 Å (5 O)", "other_H_Å": 2.804, "Bader_charge_e": -0.49}, {"nearest_O_Å": 0.979, "next_O_Å": 2.27, "between_those_O_Å": 2.75, "nearest_O's_metals": "In at 2.22 Å (5 O), In at 2.29 Å (5 O), In at 2.39 Å (4 O)", "other_H_Å": 2.804, "Bader_charge_e": 0.54}], "trapped_electrons": {"of_the_highest_filled_level": "In with 4 O has 20% (and gains 0.64 e)"}}, "end_over_the_start_eV": {"r²SCAN": 0.26, "HSE06": 0.28, "DD-PBE0": 0.32, "HISS": 0.68, "HSE06, relaxed": 0.21}, "barrier_eV": {"r²SCAN": 0.88, "HSE06": 0.95, "DD-PBE0": 0.96, "HISS": 1.25, "HSE06, relaxed": 0.94}, "barrier's_range_across_methods": {"eV": 0.37, "percent_of_their_mean": 37}, "zero-point_change_eV": -0.08, "rates": {"100 °C": {"prefactor_THz": 220.0, "log10_of_the_rate_per_second": {"r²SCAN": 2.5, "HSE06": 1.5, "DD-PBE0": 1.4, "HISS": -2.5, "HSE06, relaxed": 1.6}, "range_in_decades": 5.0, "H's_rate_over_D's": 3.9}, "250 °C": {"prefactor_THz": 67.0, "log10_of_the_rate_per_second": {"r²SCAN": 5.4, "HSE06": 4.7, "DD-PBE0": 4.6, "HISS": 1.8, "HSE06, relaxed": 4.7}, "range_in_decades": 3.6, "H's_rate_over_D's": 2.2}, "400 °C": {"prefactor_THz": 43.0, "log10_of_the_rate_per_second": {"r²SCAN": 7.1, "HSE06": 6.5, "DD-PBE0": 6.5, "HISS": 4.3, "HSE06, relaxed": 6.6}, "range_in_decades": 2.8, "H's_rate_over_D's": 1.8}}, "notes": ["At the end, in r²SCAN, HSE06, HISS and relaxed HSE06, the highest filled level lies over the conduction edge or within 0.3 eV of it, so in a larger cell the band may take its electrons."]}, {"hop": "from two H on metals to H₂", "saddles_on_the_way": 1, "H_moves_Å": [2.03, 2.87], "film's_change": {"furthest_move": "O by 0.90 Å", "move_over_0.5_Å": "5 O and 1 In", "bonds_broken": "1 In–O", "bonds_made": "4 In–O"}, "saddle": {"its_unstable_mode_moves_most": "H", "hydrogen": [{"nearest_O_Å": 2.733, "its_metals": "In at 2.06 Å (5 O)", "other_H_Å": 1.023, "Bader_charge_e": -0.33}, {"nearest_O_Å": 2.801, "its_metals": "In at 2.03 Å (4 O)", "other_H_Å": 1.023, "Bader_charge_e": -0.07}], "atoms_within_3.5_Å_of_the_moving_H_xyz": "H 0.00 0.00 0.00; H 0.34 -0.54 -0.80; In -0.65 1.41 1.31; In 2.15 1.15 -0.26; In 1.31 -2.27 -0.26; O 2.60 -0.76 0.73; O 0.08 -2.45 1.40; O -1.97 2.28 -0.19; O 0.92 2.85 0.35; O 1.34 1.84 -2.09; In 0.14 0.48 -3.26; O -1.57 0.19 3.07; In -1.71 -1.84 2.40", "imaginary_wavenumber_cm⁻¹": 922}, "end": {"hydrogen_is": "H₂", "hydrogen": [{"nearest_O_Å": 2.286, "other_H_Å": 0.752, "Bader_charge_e": 0.08}, {"nearest_O_Å": 2.906, "other_H_Å": 0.752, "Bader_charge_e": -0.11}], "trapped_electrons": {"of_the_highest_filled_level": "In with 4 O has 18% (and gains 0.54 e), In with 5 O has 10% (and gains 0.31 e)", "closest_of_those_metals": "In–In at 2.94 Å, against 3.13 in the perfect film"}}, "end_over_the_start_eV": {"r²SCAN": 0.04, "HSE06": 0.17, "DD-PBE0": 0.2, "HISS": 0.49}, "barrier_eV": {"r²SCAN": 1.01, "HSE06": 1.11, "DD-PBE0": 1.13, "HISS": 1.33, "HSE06, relaxed": 1.1}, "barrier's_range_across_methods": {"eV": 0.32, "percent_of_their_mean": 28}, "zero-point_change_eV": -0.08, "rates": {"100 °C": {"prefactor_THz": 110.0, "log10_of_the_rate_per_second": {"HSE06": -1.0, "DD-PBE0": -1.2, "HISS": -3.9, "HSE06, relaxed": -0.8}, "range_in_decades": 3.0, "H's_rate_over_D's": 3.2}, "250 °C": {"prefactor_THz": 45.0, "log10_of_the_rate_per_second": {"HSE06": 3.0, "DD-PBE0": 2.8, "HISS": 0.9, "HSE06, relaxed": 3.0}, "range_in_decades": 2.2, "H's_rate_over_D's": 2.2}, "400 °C": {"prefactor_THz": 31.0, "log10_of_the_rate_per_second": {"HSE06": 5.2, "DD-PBE0": 5.0, "HISS": 3.6, "HSE06, relaxed": 5.2}, "range_in_decades": 1.7, "H's_rate_over_D's": 1.8}}, "notes": ["At the saddle, in r²SCAN, the highest filled level lies over the conduction edge or within 0.3 eV of it, so in a larger cell the band may take its electrons.", "At the end, in r²SCAN and HSE06, the highest filled level lies over the conduction edge or within 0.3 eV of it, so in a larger cell the band may take its electrons.", "At the end, relaxing in HSE06 led to another structure, with a move of 0.5 Å, so that has no value."]}, {"hop": "H moves among the metals", "saddles_on_the_way": 1, "H_moves_Å": [0.23, 2.93], "film's_change": {"furthest_move": "O by 0.94 Å", "move_over_0.5_Å": "9 O and 2 In", "bonds_broken": "5 In–O", "bonds_made": "7 In–O"}, "saddle": {"its_unstable_mode_moves_most": "H", "hydrogen": [{"nearest_O_Å": 2.626, "its_metals": "In at 1.94 Å (5 O), In at 2.29 Å (5 O)", "other_H_Å": 4.27, "Bader_charge_e": -0.5}, {"nearest_O_Å": 2.366, "its_metals": "In at 1.97 Å (5 O), In at 2.30 Å (5 O)", "other_H_Å": 4.27, "Bader_charge_e": -0.44}], "atoms_within_3.5_Å_of_the_moving_H_xyz": "H 0.00 0.00 0.00; In 1.62 -0.98 -0.54; In 1.00 1.01 1.80; O -0.07 -2.10 1.09; O 1.44 0.69 -1.83; O -1.36 0.71 1.96; O 0.23 2.60 0.45; O 2.51 -0.29 1.19; In -2.05 -1.35 1.67; In -2.54 0.36 -1.50; O -1.06 1.36 -2.54; O 0.80 -2.11 -2.15; In 0.56 2.61 -1.68; In -1.84 2.67 0.84; In 0.23 -0.28 -3.37", "imaginary_wavenumber_cm⁻¹": 328}, "end": {"hydrogen_is": "two H on metals", "hydrogen": [{"nearest_O_Å": 2.687, "its_metals": "In at 1.93 Å (5 O), In at 2.05 Å (5 O)", "other_H_Å": 4.613, "Bader_charge_e": -0.48}, {"nearest_O_Å": 2.387, "its_metals": "In at 1.80 Å (4 O), In at 2.18 Å (5 O)", "other_H_Å": 4.613, "Bader_charge_e": -0.38}]}, "end_over_the_start_eV": {"r²SCAN": 1.31, "HSE06": 1.13, "DD-PBE0": 1.15, "HISS": 1.04, "HSE06, relaxed": 1.11}, "barrier_eV": {"r²SCAN": 1.57, "HSE06": 1.51, "DD-PBE0": 1.52, "HISS": 1.55, "HSE06, relaxed": 1.5}, "barrier's_range_across_methods": {"eV": 0.07, "percent_of_their_mean": 4}, "zero-point_change_eV": -0.03, "rates": {"100 °C": {"prefactor_THz": 11.0, "log10_of_the_rate_per_second": {"r²SCAN": -8.1, "HSE06": -7.4, "DD-PBE0": -7.5, "HISS": -7.9, "HSE06, relaxed": -7.2}, "range_in_decades": 0.9, "H's_rate_over_D's": 2.2}, "250 °C": {"prefactor_THz": 7.6, "log10_of_the_rate_per_second": {"r²SCAN": -2.2, "HSE06": -1.7, "DD-PBE0": -1.8, "HISS": -2.1, "HSE06, relaxed": -1.6}, "range_in_decades": 0.7, "H's_rate_over_D's": 1.8}, "400 °C": {"prefactor_THz": 6.4, "log10_of_the_rate_per_second": {"r²SCAN": 1.1, "HSE06": 1.5, "DD-PBE0": 1.4, "HISS": 1.2, "HSE06, relaxed": 1.6}, "range_in_decades": 0.5, "H's_rate_over_D's": 1.6}}}]}], "note_on_the_runs": "A run of rough relaxations has up to four, with the time of all and the steps of the longest.", "run_times": ["rough r²SCAN relaxations of a search, in our DFT code, 8 runs (181 atoms): 327 to 746 s each on 8 vCPUs (AMD EPYC).", "rough r²SCAN bands, with their saddles and descents, in our DFT code, 12 runs (181 atoms): 177 to 1,970 s each on 8 vCPUs (AMD EPYC).", "r²SCAN saddle search and single point, in our DFT code, 4 runs (181 atoms): 354 to 503 s each on 8 vCPUs (AMD EPYC).", "single points in HSE06, DD-PBE0, HISS, with the search for lower states, in our DFT code, 6 runs (181 atoms): 50 to 123 s each on one H200.", "HSE06 saddle search and single point, in our DFT code, 3 runs (181 atoms): 30 to 33 s each on one H200.", "r²SCAN relaxation and single point, in our DFT code, 3 runs (181 atoms): 328 to 698 s each on 8 vCPUs (AMD EPYC).", "HSE06 relaxation and single point, in our DFT code, 3 runs (181 atoms): 30 to 32 s each on one H200.", "the whole cell's rough r²SCAN force constants, by finite differences, in our DFT code, 4 runs (181 atoms): 218 to 251 s each on one H200."]}